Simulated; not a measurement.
{"material": "P2₁/m HfTe₃(001) on Fd-3m Ge(100)", "family": "metals on semiconductors and insulators", "design": {"substrate": "Ge", "film": "HfTe3", "fit": 1}, "method": "One abrupt interface between two stoichiometric slabs in vacuum, at 0 K, with the film strained to the substrate. Indices are on the axes of each space group's standard setting. Each crystal was relaxed beforehand in r²SCAN+rVV10 in VASP. The learned potential PET-MAD ranked its faces and endings, and with D3 chose the arrangement, and but for magnetic metals and some other magnets set the film's thinning and inner displacements and each slab's far face, which DFT holds as they are. r²SCAN+rVV10 in our DFT code (PAW, 480 eV, dipole correction) relaxed up to 6 Å on each side of the interface, and the same atoms of each slab alone, for up to three pairs of endings. The values are those of the pair with the highest work of separation less the cost of its two cuts, which is the potential's less what the bare slabs gain in DFT. A further search with PET-MAD and D3 then tried the film's other turns and mirror images, with the endings that had ranked first. The best placing of each was relaxed in the same way. They're ranked against single points of the first search's leading pair on that build. Another orientation is ranked by its joined cell's energy, as far as that holds with and without the change in the bare film's. A lead of under 0.05 J/m² counts as a tie, or under 0.2 where a cell has rearranged. Band edges are those of the unstrained bulk crystals in HSE06, plus any spin–orbit shift, lined up by the atoms' potentials in each slab's middle, and followed to the interface along any field there. The spin–orbit shifts of Ge are from r²SCAN in VASP.", "check_against_measurements": {"summary": "The barriers were compared with published measurements on 249 pairs, whatever face was measured and with a pair's two barriers related by its measured gap, and were 0.45 eV off for electrons and 0.53 for holes (root mean square), with the largest misses on wide gaps. Their differences between two substrates under one metal beat predicting none, though for electrons only narrowly without the gaps of over 5 eV, but those between two metals on one substrate didn't: they were 0.44 eV off against 0.38, though 70% of those measured at 0.2 eV or more had the right sign. The works were compared with those of 62 pairs, mostly from liquid drops on ceramics or glass and then raised by 28% (the median by which the solid metals' calculated surface energies exceed their liquids' measured surface tensions), and were 0.76 J/m² too high on average, most of all on nitrides, SiC and diamond, and their differences were worse than predicting none (1.04 against 0.54 J/m²). The dipole is unchecked. Where two metals' barriers were calculated to differ by 0.65 eV or more, the measured difference was typically a third of that, so a ranking of metals is the calculation's, and may not hold in real contacts. The 25 electron barriers that were calculated at 0.6 eV or less, with 1.5 eV or more for holes, were 0.5 eV too low on average. About a fifth of the library was added after this comparison: most of its magnets, ordered alloys and semimetals, every crystal of over 24 atoms, and those with Pr, Nd or a noble gas. Eleven electron barriers with those metals, seven of them Cr's, were then 0.77 eV off, or 0.43 without Cr on BN, which was 2.2 eV too low. Three more were stopped unfinished.", "properties": {"electron barrier": {"bar": "missed, with an error in a change of substrate of 0.63 eV, against a bar of 0.40 and 1.31 for predicting no change", "least_change_taken_as_resolved": "0.65 eV"}, "hole barrier": {"bar": "missed, with an error in a change of substrate of 0.80 eV, against a bar of 0.40 and 1.71 for predicting no change", "least_change_taken_as_resolved": "0.8 eV"}}, "failed": {"a barrier's change between two metals on one substrate": "an error of 0.44 eV, against a bar of 0.40 and 0.38 for predicting no change", "work of separation": "an error in a change of 1.04 J/m², against a bar of 0.45 and 0.54 for predicting no change"}}, "known_limit": "Against measurements of liquid metals on crystals with a gap, this method's works of separation did worse than predicting no change. They are those of ideal, clean faces, and can be many times the measured ones, above all on diamond, SiC and nitrides. Our DFT code often warns that a k-mesh, which is shifted off Γ, lacks the crystal's symmetry. For 107 bulk crystals with that warning, the HSE06 gaps were within 0.1 eV of VASP's. Its effect on the slabs is untested.", "warnings": ["Nothing tests how far the two crystals would react in time, or whether this interface could be grown. Other faces, endings or oxygen contents can give very different values."], "caution": "Some of these results are doubtful; see the notes after them.", "substrate": {"formula": "Ge", "space_group": "Fd-3m", "lattice_lengths_A": [5.658, 5.658, 5.658], "face": "(100)", "cells_in_the_ending": 1, "outer_planes_before_relaxing": "Ge, Ge at 1.4 Å, Ge at 2.8 Å", "hse06_gap_eV": 0.67, "r2scan_rvv10_gap_without_spin_orbit_coupling_eV": 0.44, "spin_orbit_coupling_included": true, "bare_ionisation_energy_eV": null, "bare_electron_affinity_eV": null}, "film": {"formula": "HfTe3", "space_group": "P2_1/m", "lattice_lengths_A": [5.902, 3.93, 10.174], "face": "(001)", "cells_in_the_ending": 1, "outer_planes_before_relaxing": "Te₂, Hf at 1.7 Å, Te at 2.8 Å", "on_the_relaxed_bare_face": "each element's outermost atom lies at a depth of 0.0 Å for Te and 1.7 Å for Hf", "note": "The lattice lengths are the unstrained crystal's, and the bare levels the strained film's.", "bare_work_function_eV": 4.91}, "fit": "2 cells of HfTe₃(001) on 3 of Ge(100), with [010] along [01-1], in 48.0 Å² and 86 atoms; the film is strained by +1.8% and +1.7% in the plane and −0.8% along its normal", "values": {"electron_barrier_eV": 0.09, "hole_barrier_eV": 0.58, "work_of_separation_J_per_m2": null, "shortest_distance_across_A": 2.68, "interface_dipole_eV": null}, "standard_errors": {"electron_barrier_eV": 0.2, "hole_barrier_eV": 0.2, "interface_dipole_eV": null}, "definitions": {"electron_barrier_eV": "The substrate's conduction edge less the Fermi level.", "hole_barrier_eV": "The Fermi level less the substrate's valence edge.", "work_of_separation_J_per_m2": "The energy to part the interface into two relaxed slabs, with the film still strained.", "shortest_distance_across_A": "The shortest distance between an atom of the substrate and one of the film.", "interface_dipole_eV": "How far joining raises the film's levels against the substrate's, from where a common vacuum level puts them.", "standard_errors": "Rough allowances for tied endings, a field in a slab, charge in r²SCAN's bands or a semimetal's gap on the k-mesh. They aren't statistical, and leave out the method's own error."}, "search": ["Ge ends, before relaxing and in one cell of its face, in Ge, Ge at 1.4 Å, Ge at 2.8 Å", "HfTe₃ ends, before relaxing and in one cell of its face, in Te₂, Hf at 1.7 Å, Te at 2.8 Å", "the far face of Ge, away from the interface, is capped with hydrogen, which the count of atoms includes"], "other_endings": null, "bonding": "shortest distance across 2.68 Å (Te–Ge, the film's atom first); contacts within 1.17 times their covalent radii and 0.7 Å of both atoms' shortest: Te–Ge 8.3 per nm² at 2.68–2.69 Å", "structure": {"cell_A": [[0.0, 4.001, 0.0], [-12.002, 0.0, 0.0], [0.0, 0.0, 56.0]], "symbols": "Ge Ge Ge Ge Ge Ge Ge Ge Ge Ge Ge Ge Ge Ge Ge Ge H H Ge Ge Ge Ge Ge Ge Ge Ge Ge Ge Ge Ge Ge Ge Ge Ge H H Ge Ge Ge Ge Ge Ge Ge Ge Ge Ge Ge Ge Ge Ge Ge Ge H H Te Te Hf Te Te Hf Te Te Te Te Hf Te Te Hf Te Te Te Te Hf Te Te Hf Te Te Te Te Hf Te Te Hf Te Te", "substrate_atoms": 54, "positions_from_the_learned_potential_A": [[-8.0, 2.01, 8.41], [-8.0, 0.01, 9.79], [-6.0, 0.0, 11.2], [-6.0, 2.0, 12.62], [-8.0, 2.0, 14.04], [-8.0, 4.0, 15.45], [-6.0, 4.0, 16.87], [-6.0, 2.0, 18.28], [-8.0, 2.0, 19.7], [-8.0, 0.0, 21.11], [-6.0, 0.0, 22.53], [-6.0, 2.0, 23.94], [-8.0, 2.0, 25.3], [-8.01, 4.0, 26.68], [-6.08, 4.0, 28.21], [-6.79, 2.0, 29.43], [-6.81, 2.02, 7.47], [-9.19, 2.01, 7.47], [-4.0, 2.01, 8.41], [-4.0, 0.01, 9.79], [-2.0, 0.0, 11.2], [-2.0, 2.0, 12.62], [-4.0, 2.0, 14.04], [-4.0, 4.0, 15.45], [-2.0, 4.0, 16.87], [-2.0, 2.0, 18.28], [-4.0, 2.0, 19.7], [-4.0, 0.0, 21.11], [-2.0, 0.0, 22.53], [-2.0, 2.0, 23.94], [-4.01, 2.0, 25.39], [-4.01, 4.0, 26.85], [-2.01, 3.99, 28.28], [-2.01, 1.99, 29.68], [-2.81, 2.02, 7.47], [-5.19, 2.01, 7.47], [-12.0, 2.01, 8.41], [-12.0, 0.01, 9.79], [-10.0, 0.0, 11.2], [-10.0, 2.0, 12.62], [-0.0, 2.0, 14.04], [-12.0, 4.0, 15.45], [-10.0, 4.0, 16.87], [-10.0, 2.0, 18.28], [-12.0, 2.0, 19.7], [0.0, 0.0, 21.11], [-10.0, 0.0, 22.53], [-10.0, 2.0, 23.94], [-12.0, 1.99, 25.39], [-0.01, 3.99, 26.84], [-9.94, 4.0, 28.2], [-9.26, 2.0, 29.42], [-10.81, 2.02, 7.47], [-1.19, 2.01, 7.47], [-8.19, 3.98, 48.53], [-11.0, 3.99, 48.5], [-9.58, 1.98, 46.85], [-0.6, 1.98, 45.73], [-9.59, 3.99, 44.69], [-0.6, 3.98, 43.58], [-11.19, 1.98, 41.95], [-7.98, 1.98, 41.88], [-9.66, 3.99, 38.56], [-0.44, 3.99, 38.49], [-11.03, 1.98, 36.86], [-8.04, 1.98, 35.74], [-11.04, 3.98, 34.69], [-8.04, 3.98, 33.62], [-0.51, 1.99, 31.89], [-9.56, 1.98, 32.08], [-2.19, 3.98, 48.53], [-5.0, 3.99, 48.5], [-3.58, 1.98, 46.85], [-6.6, 1.98, 45.73], [-3.59, 3.99, 44.69], [-6.6, 3.98, 43.58], [-5.19, 1.98, 41.95], [-1.97, 1.98, 41.88], [-3.65, 3.99, 38.56], [-6.44, 3.99, 38.49], [-5.03, 1.98, 36.86], [-2.03, 1.99, 35.66], [-5.01, 3.99, 34.69], [-2.04, 3.99, 33.53], [-6.51, 1.98, 32.09], [-3.56, 1.99, 31.87]], "relaxed_positions_A": [[-8.0, 2.01, 8.41], [-8.0, 0.01, 9.79], [-6.0, 0.0, 11.2], [-6.0, 2.0, 12.62], [-8.0, 2.0, 14.04], [-8.0, 4.0, 15.45], [-6.0, 4.0, 16.87], [-6.0, 2.0, 18.28], [-8.0, 2.0, 19.7], [-8.0, 0.0, 21.11], [-6.0, 0.0, 22.53], [-6.0, 2.0, 23.94], [-8.0, 2.0, 25.3], [-8.0, 4.0, 26.68], [-6.07, 4.0, 28.2], [-6.76, 2.0, 29.43], [-6.81, 2.02, 7.47], [-9.19, 2.01, 7.47], [-4.0, 2.01, 8.41], [-4.0, 0.01, 9.79], [-2.0, 0.0, 11.2], [-2.0, 2.0, 12.62], [-4.0, 2.0, 14.04], [-4.0, 4.0, 15.45], [-2.0, 4.0, 16.87], [-2.0, 2.0, 18.28], [-4.0, 2.0, 19.7], [-4.0, 0.0, 21.11], [-2.0, 0.0, 22.53], [-2.0, 2.0, 23.94], [-4.01, 2.0, 25.39], [-4.02, 4.0, 26.84], [-2.0, 4.0, 28.27], [-2.02, 1.99, 29.65], [-2.81, 2.02, 7.47], [-5.19, 2.01, 7.47], [-12.0, 2.01, 8.41], [-12.0, 0.01, 9.79], [-10.0, 0.0, 11.2], [-10.0, 2.0, 12.62], [0.0, 2.0, 14.04], [-12.0, 4.0, 15.45], [-10.0, 4.0, 16.87], [-10.0, 2.0, 18.28], [-12.0, 2.0, 19.7], [0.0, 0.0, 21.11], [-10.0, 0.0, 22.53], [-10.0, 2.0, 23.94], [-12.0, 2.0, 25.39], [0.01, 4.0, 26.84], [-9.94, 4.0, 28.19], [-9.25, 2.0, 29.43], [-10.81, 2.02, 7.47], [-1.19, 2.01, 7.47], [-8.19, 3.98, 48.53], [-10.99, 3.99, 48.5], [-9.58, 1.99, 46.85], [-0.6, 1.98, 45.73], [-9.59, 3.99, 44.7], [-0.6, 3.99, 43.58], [-11.19, 1.99, 41.95], [-7.97, 1.99, 41.88], [-9.65, 3.99, 38.56], [-0.43, 3.99, 38.49], [-11.03, 1.99, 36.86], [-8.03, 1.99, 35.77], [-11.04, 3.99, 34.7], [-8.03, 3.98, 33.67], [-0.5, 1.99, 31.85], [-9.52, 1.98, 32.1], [-2.19, 3.98, 48.53], [-4.99, 3.99, 48.5], [-3.58, 1.99, 46.85], [-6.6, 1.98, 45.73], [-3.59, 3.99, 44.7], [-6.6, 3.99, 43.58], [-5.19, 1.99, 41.95], [-1.97, 1.99, 41.88], [-3.65, 3.99, 38.56], [-6.43, 3.99, 38.49], [-5.02, 1.99, 36.86], [-2.03, 1.99, 35.65], [-5.01, 3.99, 34.7], [-2.04, 3.99, 33.52], [-6.53, 1.98, 32.12], [-3.57, 1.99, 31.84]], "largest_force_eV_per_A": 0.074}, "notes_on_the_results": {"warnings": ["Alone, the slab of Ge has states deep in its gap, as a face that isn't fully reconstructed does. Its bare levels, the dipole and the work may therefore be far from a real surface's, and so may the line-up where the crystals hardly bond.", "The Fermi level has reached r²SCAN's own conduction band, whose carriers hold it back, so the barriers are less sure. The edges are read just behind the relaxed atoms.", "Alone, the slab of Ge has rearranged, moving an atom of Ge by 1.3 Å, much as in the joined cell. Its bare levels are that slab's, and the work is measured against it.", "The comparison with measurements was made on an earlier build than this pair's runs, and wasn't repeated on theirs."], "why_null": "Values of bare_ionisation_energy_eV, bare_electron_affinity_eV, work_of_separation_J_per_m2, interface_dipole_eV and other_endings that aren't known to be sound are left out."}, "run_times": ["structure search with the learned potential PET-MAD and D3 (86 atoms): 162 s on 16 vCPUs (AMD EPYC).", "r²SCAN+rVV10 potentials and edges of a bulk crystal in our DFT code (2 atoms): 3 s on 16 vCPUs (AMD EPYC).", "HSE06 band edges of a bulk crystal in our DFT code (2 atoms): 4 s on 16 vCPUs (AMD EPYC).", "r²SCAN+rVV10 relaxation of a slab in our DFT code, 3 runs (32 to 86 atoms): 79 to 663 s each on 16 vCPUs (AMD EPYC, Intel Xeon).", "r²SCAN+rVV10 single point of a slab in our DFT code, 3 runs (32 to 86 atoms): 67 to 238 s each on 16 vCPUs (AMD EPYC, Intel Xeon).", "structure search with the learned potential PET-MAD and D3 (86 atoms): 136 s on 16 vCPUs (AMD EPYC).", "r²SCAN+rVV10 single point of a slab in our DFT code, 2 runs (86 atoms): 135 to 413 s each on 32 vCPUs (AMD EPYC, Intel Xeon).", "r²SCAN+rVV10 single point of a slab in our DFT code, 2 runs (54 atoms): 46 s each on 16 vCPUs (AMD EPYC).", "r²SCAN+rVV10 single point of a slab in our DFT code, 2 runs (32 atoms): 67 to 75 s each on 8 vCPUs (AMD EPYC).", "potentials and band edges of a bulk crystal in our DFT code, in r²SCAN+rVV10 (2 atoms): 7 s on 16 vCPUs (AMD EPYC).", "r²SCAN+rVV10 relaxation of a slab in our DFT code, 2 runs (54 to 86 atoms): 119 to 129 s each on 16 vCPUs (AMD EPYC).", "r²SCAN+rVV10 relaxation of a slab in our DFT code (32 atoms): 80 s on 8 vCPUs (AMD EPYC).", "HSE06 band edges of Ge, at listed points and over the zone, in our DFT code (2 atoms): 8 s on 16 vCPUs (AMD EPYC)."]}